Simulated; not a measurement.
{"property": "local vibrational modes of a defect", "host": "zinc-blende ZnSe", "formula": "ZnSe", "defect": "N on a site of Se paired with a vacancy of Zn", "symbol": "N_Se–v_Zn", "charge": "-2", "space_group_of_the_host": "F-43m", "series": ["Local modes of N on a site of Se paired with another defect, in zinc-blende ZnSe", "Local modes of N_Se–v_Zn in zinc-blende ZnSe, by charge", "Local modes of N_Se–v_Zn(-2) across hosts"], "method": "Every value is calculated by DFT, and not measured, in the plane-wave PAW program VASP 6.6.1, and is in the meta-GGA r²SCAN unless it's under another method's name. The cell has 64 sites, on the lattice of r²SCAN in our DFT code, with a shifted 2×2×2 k-mesh, a cutoff of 500 eV and the PAW files N_GW_new, Se_GW and Zn_GW. Its charge has a uniform background, and its forces no correction for that. Each run began with a rough one in PBEsol, from neutral atoms, whose mismatch in charge can set off a BRMIX warning there. The form and spin that it starts from were the lowest at this charge in HSE06, in a search of many sites, shapes and spins in our DFT code, on an earlier build, in which this charge is stable for some Fermi levels. That leaves out states whose carrier spreads into the host's bands. Such a search misses a lower form in about 4% of cases. r²SCAN relaxed that start, and moved the light atom (N#1) by ±0.02 Å along three axes. The other force constants began as the perfect supercell's in r²SCAN, with guessed springs for new bonds. Those that a local mode needs were then calculated, by further moves along it, until at least 95% of it lay along calculated moves. That analysis is by our own code. To compare methods, r²SCAN, the screened hybrid HSE06 and the GGAs PBEsol and RPBE were each set to relax the defect in a cell of 64 sites with one k-point, and to move it there along the highest of those modes, up to three (only the highest of a degenerate set), allowing for a small change in their shape. All keep that one lattice. Each method's own would change its values. There is no dispersion term, spin–orbit coupling, temperature or zero-point expansion of the lattice.", "lab_check": "For modes of heavier atoms, r²SCAN passed a check against 45 measured lines in semiconductors, with none in an oxide. It found no mode for one. Its harmonic values of the rest were 2.0% off on average and 9% at worst, and its changes between defects in one host were 8% off, with the right sign in 269 of the 270 that were over 3%. HSE06 was about 2% off, and PBEsol and RPBE 3 to 4% too low. Over both H and heavier atoms, 45 isotope shifts were 4.6% off. Most of the measured lines were read in abstracts, reviews and tables, and no mode in a gap of the host's bands was among them.", "known_error": "No larger cell was tried in this host. In silicon, a cell of this size with this k-mesh mostly gave wavenumbers up to 3% lower than one of 216 sites, and another structure for H beside Pt or Ag. Harder PAW files at 950 eV changed 115 defects' modes by 0.5% on average and 7% at most. Moving every atom changed three defects' by at most 0.2%. A mode near a band's edge can count as local in one cell and not in another, and one can be missed if it's weakly localised, above all in a gap, or if it lies mostly on a displaced neighbour. Under 1,000 cm⁻¹ HSE06's values, which come from its forces, are now and then rough. ", "definitions": "A local mode here lies outside the perfect crystal's phonon bands (over 1% above their top, or in a gap and 2.5% clear of them), and has at least 30% of its kinetic energy on the light atoms and their neighbours. The defect's other atoms may have modes of their own, which are given apart, and only where they were calculated and lie over 2% above the bands. The point group is that of the atoms within about 3 Å of the defect, to 0.05 Å. Modes that it makes degenerate are given as one, at their mean, since the cell's shape and its k-points can split them, and can lower the point group too. Wavenumbers are harmonic unless they're called anharmonic, and are for each element's commonest isotope. Whether a mode shows in infrared absorption or Raman scattering isn't calculated. A light atom's force constants and own wavenumbers are with every other atom held, along its three principal axes, and aren't lines of a spectrum. Its quartiles are those of the wavenumbers among which its kinetic energy along that axis is shared once all atoms move. Inside the host's bands these are rough, since they rest mostly on the perfect crystal's force constants, and are no sharp lines. A small v is a vacancy.", "structure_in_r²SCAN": {"shape": "One N lies 0.54 Å from a 4-fold site of Se, with 3 Zn at 1.96 Å. A 4-fold site of Zn is empty, 2.99 Å from the N.", "point_group": "C3v", "atoms_Å": {"N#1": "0.000 0.000 0.000", "Zn#2": "0.920 -1.464 0.920", "Zn#3": "-1.464 0.920 0.920", "Zn#4": "0.920 0.920 -1.464"}, "largest_force_left_eV/Å": 0.006}, "electrons_in_r²SCAN": {"net_spin_μB": 1, "moments_in_the_atoms'_spheres_μB": {"N#1": 0.64}, "least_gap_within_one_spin_at_the_k_point_eV": 1.31, "energies_of_other_net_spins_above_it_unrelaxed_with_64_sites_and_one_k_point_eV": {"3 μB": 2.68}}, "top_of_the_host's_phonon_bands_in_r²SCAN": "248 cm⁻¹, from the force constants of a perfect cell of 216 sites. Those lack the long-range field of the longest longitudinal optical waves, which may lie higher, or in a gap. Without that field a gap among the optical bands can also close, and a mode in it then isn't listed.", "local_modes": [{"r²SCAN_wavenumber_cm⁻¹": 560, "degeneracy": 2, "split_in_this_cell_into_cm⁻¹": [560, 560], "lies": "125% above the host's phonon bands", "shares_of_its_kinetic_energy": {"N#1": 0.91, "Zn#2": 0.03, "Zn#3": 0.03, "Zn#4": 0.03}, "isotopes_in_r²SCAN": [{"change": "¹⁵N in place of ¹⁴N at N#1", "wavenumber_cm⁻¹": 542, "shift_cm⁻¹": -17.2}], "by_method_with_64_sites_and_one_k_point_cm⁻¹": {"r²SCAN": 562, "HSE06": 563, "PBEsol": 566, "RPBE": 559}, "methods'_range_as_%_of_their_mean": 1.3}, {"r²SCAN_wavenumber_cm⁻¹": 315, "degeneracy": 1, "lies": "27% above the host's phonon bands", "shares_of_its_kinetic_energy": {"N#1": 0.84, "Zn#2": 0.04, "Zn#4": 0.04, "Zn#3": 0.04}, "moves_for_a_longest_of_1": {"N#1": "-0.58 -0.58 -0.58", "Zn#2": "0.07 -0.04 0.07", "Zn#3": "-0.04 0.07 0.07", "Zn#4": "0.07 0.07 -0.04"}, "changes_of_bonds_with_those_moves": {"N#1–Zn#2": 0.2, "N#1–Zn#3": 0.2, "N#1–Zn#4": 0.2}, "direction_of_N#1's_move": "0° from a ⟨111⟩ direction", "isotopes_in_r²SCAN": [{"change": "¹⁵N in place of ¹⁴N at N#1", "wavenumber_cm⁻¹": 306, "shift_cm⁻¹": -8.8}], "by_method_with_64_sites_and_one_k_point_cm⁻¹": {"r²SCAN": 325, "HSE06": 311, "PBEsol": 299, "RPBE": 299}, "methods'_range_as_%_of_their_mean": 8.5}], "light_atoms_in_r²SCAN": [{"atom": "N#1", "neighbours_Å": {"Zn#2": 1.959, "Zn#3": 1.959, "Zn#4": 1.959}, "principal_axes": [{"axis": "0.33 -0.81 0.48", "force_constant_eV/Å²": 14.7, "own_wavenumber_cm⁻¹": 535, "quartiles_cm⁻¹": [560, 560, 560]}, {"axis": "0.75 -0.09 -0.66", "force_constant_eV/Å²": 14.7, "own_wavenumber_cm⁻¹": 535, "quartiles_cm⁻¹": [560, 560, 560]}, {"axis": "0.58 0.58 0.58", "force_constant_eV/Å²": 4.57, "own_wavenumber_cm⁻¹": 298, "quartiles_cm⁻¹": [320, 320, 320]}]}], "bonds_by_method_with_64_sites_and_one_k_point_Å": {"mean from N#1 to Zn#2, Zn#3 and Zn#4": {"r²SCAN": 1.958, "HSE06": 1.965, "PBEsol": 1.935, "RPBE": 1.958}}, "host_crystal": {"primitive_cell_Å": ["2.8333 -2.8333 0.0000", "-2.8333 0.0000 -2.8333", "2.8333 2.8333 0.0000"], "supercell_matrices": {"64 sites": [[-2, 0, 2], [-2, 0, -2], [-2, -4, -2]]}}, "run_times": ["r²SCAN relaxation, force constants and local modes, in VASP, in the small cell, on a 2×2×2 k-mesh (63 atoms): 6,642 s on 32 vCPUs (Intel Xeon).", "r²SCAN relaxation and displacements, in VASP, in the small cell (63 atoms): 2,037 s on 32 vCPUs (Intel Xeon).", "HSE06 relaxation and displacements, in VASP, in the small cell (63 atoms): 2,879 s on 32 vCPUs (Intel Xeon).", "PBEsol relaxation and displacements, in VASP, in the small cell (63 atoms): 416 s on 32 vCPUs (Intel Xeon).", "RPBE relaxation and displacements, in VASP, in the small cell (63 atoms): 675 s on 32 vCPUs (AMD EPYC).", "r²SCAN single point at another spin, in VASP, in the small cell (63 atoms): 267 s on 32 vCPUs (Intel Xeon)."]}